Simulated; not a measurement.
{"formula": "GeAs2O4", "space_group": "P2_1/c", "property": "orbital make-up of the electronic states", "method": {"name": "r²SCAN, with Löwdin's projections of the states", "program": "our DFT code", "known_error": "In our tests on 61 crystals, our DFT code and VASP agreed within 0.05 eV on a centre and 1 point on a share nine times in ten, but another choice of orbitals often changes a share by 10 to 60% of itself, and typically moves a centre by 0.1 eV, or by 0.3 for an early metal's d and 0.7 for a metal's p."}, "notes": ["Our DFT code projects the states on free atoms' orbitals, made orthogonal by Löwdin's method, and our own script averages over energy, so counts and shares are approximate.", "A shell's centre is the mean energy of the middle 80% of its filled states, over all its element's atoms, and its marks are the means around their 10% and 90% points. Its count includes its share of the bonds, so a formally empty shell has one too.", "What a shell has below the lowest energy that is counted, as in the 2s bands of N, O and F, is left out, so its count can be short.", "Energies are from the valence-band top, and states are counted down to −12 eV, or −17 for Ge 4s and As 4s. A shell may have gaps between its marks, so its centre is a mean and needn't be a level. Weight in a distant band can pull a mark far out, and the centre too.", "The shares of the highest filled and the lowest empty state are means over any states that are degenerate with them. Those within 0.3 eV can differ, since a flatter band nearby can outweigh that state.", "The rest of the states lies in shells that aren't named, such as most elements' outer s, or in no orbital, as between the atoms.", "The remaining notes are on the crystal's structure and ground state.", "The gap in r²SCAN is typically 20 to 30% too narrow, by our tests."], "values": {"filled_shells": {"Ge 4s": {"electrons_per_atom": 1.6, "centre_eV": -4.66, "lower_mark_eV": -9.3, "upper_mark_eV": -0.4}, "Ge 4p": {"electrons_per_atom": 1.2, "centre_eV": -3.38, "lower_mark_eV": -6.9, "upper_mark_eV": -0.5}, "As 4s": {"electrons_per_atom": 1.4, "centre_eV": -7.72, "lower_mark_eV": -11.8, "upper_mark_eV": -1.4}, "As 4p": {"electrons_per_atom": 1.7, "centre_eV": -4.5, "lower_mark_eV": -7.3, "upper_mark_eV": -1.4}, "O 2p": {"electrons_per_atom": 4.9, "centre_eV": -4.12, "lower_mark_eV": -8.3, "upper_mark_eV": -1.6}}, "shares_within_0.3_eV_of_the_valence_band_top_percent": {"O 2p": 45, "Ge 4s": 27, "Ge 4p": 17, "As 4s": 7, "As 4p": 3, "the rest": 2}, "shares_within_0.3_eV_of_the_conduction_band_bottom_percent": {"As 4p": 55, "Ge 4p": 13, "O 2p": 10, "As 4s": 3, "Ge 4s": 1, "the rest": 18}, "shares_of_the_highest_filled_state_percent": {"O 2p": 44, "Ge 4s": 30, "Ge 4p": 18, "As 4s": 4, "As 4p": 2, "the rest": 1}, "shares_of_the_lowest_empty_state_percent": {"As 4p": 55, "Ge 4p": 14, "O 2p": 8, "As 4s": 3, "the rest": 19}}, "structure": {"cell": {"a": 6.948, "b": 11.802, "c": 5.835, "beta": 110.27}, "sites": [["Ge", "4e", 0.0034, 0.1766, 0.4376], ["As", "4e", 0.2713, 0.5867, 0.7144], ["As", "4e", 0.3775, 0.1403, -0.0005], ["O", "4e", 0.1661, 0.703, 0.5212], ["O", "4e", 0.1737, 0.2269, 0.8097], ["O", "4e", 0.2173, 0.0172, 0.972], ["O", "4e", 0.4613, 0.1056, 0.7471]], "relaxed_in": "r²SCAN", "starting_structure": "a guess, made by putting other elements into another crystal's structure, and relaxing or resizing it with learned potentials"}, "ground_state": {"method": "r²SCAN", "program": "our DFT code", "energy_above_hull_meV_per_atom": 147, "magnetic_order": "none"}, "run_times": {"this_property": ["Our DFT code, r²SCAN single point with density of states (28 atoms, 60 k-points, 450-point k-mesh for the density of states): 41 s on 16 vCPUs (AMD EPYC)."]}}